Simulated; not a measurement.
{"series": "Wet etching by OH⁻, with 6 further water molecules: Si–OSi(OH)₃, with OH or F on the centre", "what_changes": "the number of F groups on the centre", "about": "These values are gathered from the members' own records, and the series may have further members that aren't given here. A pair of members is compared in the methods that have both. The methods disagree on it if two put it in opposite orders, each by more than any stated margin, and it's otherwise too close to tell if one is within that margin. Signs are counted likewise. A percentage is null where the mean size is within the margin. Agreement between methods doesn't show that they're right.", "quantities": [{"quantity": "the free-energy barrier at 25 °C, in kJ/mol, as the largest rise from the separate reactants, their complex or an intermediate", "methods_and_checks": ["Each cluster is a free molecule, whose name gives the bond that breaks after a dash, or as atoms 1 and 2 of its SMILES, and one step's rate isn't a film's etch rate. The functionals' values are def2-TZVPD single points by PySCF 2.15.1, in SMD water unless another continuum is named, on B3LYP-D4's structures, which a learned potential proposed, and with B3LYP-D4's vibrations. Any CCSD(T) is Psi4 1.11's DLPNO, with MP2's correction to the basis limit and ωB97M-V's solvation. The separate reactants are the cluster alone, and the etchant with its waters, each at 1 mol/L but for water, which is pure. Every method's barrier is along the path whose top is the lowest found by ωB97M-V, though it may start from a minimum beside that path, and every method's highest free energy is on that same path, which needn't be the lowest by the other methods. These calculations missed their check against measurements. ωB97M-V's barriers are 13 kJ/mol (17%) off on average for molecules in water, and order 49 of 53 clearly different pairs rightly, but its differences are about as far off as the measured ones are large. Against films' etch rates it's 27 kJ/mol (30%) off for Si, Ge and their compounds, and 44 (54%) too low for metals' oxides. It orders only 24 of 35 clear pairs of films rightly, and wrongly makes nitride faster than silica in dilute HF, and Ge slower than Si in H₂O₂.", "Water's own path also runs in such a bath, so a barrier above water's doesn't mean that this etchant slows the step."], "members": [{"member": "Si(OH)₃–OSi(OH)₃", "note": "Associative.", "ωB97M-V": 58.3, "PBE0-D3(BJ)": 65.8, "r²SCAN-D4": 63.1, "LC-ωPBE-D3(BJ)": 61.1, "ωB97M-V in C-PCM": 60.3}, {"member": "SiF₃–OSi(OH)₃", "note": "Associative.", "ωB97M-V": 57.0, "PBE0-D3(BJ)": 58.6, "r²SCAN-D4": 49.2, "LC-ωPBE-D3(BJ)": 52.1, "ωB97M-V in C-PCM": 63.9}], "agreement": {"margin": 4.0, "all methods": {"on_each_member's_sign": {"agree": 2, "disagree": 0}, "on_each_pair's_order": {"agree": 0, "disagree": 0, "too_close_to_tell": 1}}, "PBE0-D3(BJ) against ωB97M-V": {"on_each_member's_sign": {"agree": 2, "disagree": 0}, "on_each_pair's_order": {"agree": 0, "disagree": 0, "too_close_to_tell": 1}, "mean_difference": 4.55, "mean_absolute_difference_as_percent_of_the_mean_size": 7.9, "mean_absolute_difference_in_changes_between_members_as_percent_of_their_mean_size": null}, "r²SCAN-D4 against ωB97M-V": {"on_each_member's_sign": {"agree": 2, "disagree": 0}, "on_each_pair's_order": {"agree": 0, "disagree": 0, "too_close_to_tell": 1}, "mean_difference": -1.5, "mean_absolute_difference_as_percent_of_the_mean_size": 10.9, "mean_absolute_difference_in_changes_between_members_as_percent_of_their_mean_size": null}, "LC-ωPBE-D3(BJ) against ωB97M-V": {"on_each_member's_sign": {"agree": 2, "disagree": 0}, "on_each_pair's_order": {"agree": 0, "disagree": 0, "too_close_to_tell": 1}, "mean_difference": -1.05, "mean_absolute_difference_as_percent_of_the_mean_size": 6.7, "mean_absolute_difference_in_changes_between_members_as_percent_of_their_mean_size": null}, "ωB97M-V in C-PCM against ωB97M-V": {"on_each_member's_sign": {"agree": 2, "disagree": 0}, "on_each_pair's_order": {"agree": 0, "disagree": 0, "too_close_to_tell": 1}, "mean_difference": 4.45, "mean_absolute_difference_as_percent_of_the_mean_size": 7.7, "mean_absolute_difference_in_changes_between_members_as_percent_of_their_mean_size": null}}}, {"quantity": "the path's highest free energy above the separate reactants at 25 °C, in kJ/mol", "methods_and_checks": ["Each cluster is a free molecule, whose name gives the bond that breaks after a dash, or as atoms 1 and 2 of its SMILES, and one step's rate isn't a film's etch rate. The functionals' values are def2-TZVPD single points by PySCF 2.15.1, in SMD water unless another continuum is named, on B3LYP-D4's structures, which a learned potential proposed, and with B3LYP-D4's vibrations. Any CCSD(T) is Psi4 1.11's DLPNO, with MP2's correction to the basis limit and ωB97M-V's solvation. The separate reactants are the cluster alone, and the etchant with its waters, each at 1 mol/L but for water, which is pure. Every method's barrier is along the path whose top is the lowest found by ωB97M-V, though it may start from a minimum beside that path, and every method's highest free energy is on that same path, which needn't be the lowest by the other methods. These calculations missed their check against measurements. ωB97M-V's barriers are 13 kJ/mol (17%) off on average for molecules in water, and order 49 of 53 clearly different pairs rightly, but its differences are about as far off as the measured ones are large. Against films' etch rates it's 27 kJ/mol (30%) off for Si, Ge and their compounds, and 44 (54%) too low for metals' oxides. It orders only 24 of 35 clear pairs of films rightly, and wrongly makes nitride faster than silica in dilute HF, and Ge slower than Si in H₂O₂.", "Water's own path also runs in such a bath, so a barrier above water's doesn't mean that this etchant slows the step."], "members": [{"member": "Si(OH)₃–OSi(OH)₃", "ωB97M-V": 26.9, "PBE0-D3(BJ)": 27.7, "r²SCAN-D4": 22.2, "LC-ωPBE-D3(BJ)": 34.6, "ωB97M-V in C-PCM": 25.2}, {"member": "SiF₃–OSi(OH)₃", "ωB97M-V": -21.1, "PBE0-D3(BJ)": -21.3, "r²SCAN-D4": -25.3, "LC-ωPBE-D3(BJ)": -15.7, "ωB97M-V in C-PCM": -22.7}], "agreement": {"margin": 4.0, "all methods": {"on_each_member's_sign": {"agree": 2, "disagree": 0}, "on_each_pair's_order": {"agree": 1, "disagree": 0}}, "PBE0-D3(BJ) against ωB97M-V": {"on_each_member's_sign": {"agree": 2, "disagree": 0}, "on_each_pair's_order": {"agree": 1, "disagree": 0}, "mean_difference": 0.3, "mean_absolute_difference_as_percent_of_the_mean_size": 2.1, "mean_absolute_difference_in_changes_between_members_as_percent_of_their_mean_size": 2.1}, "r²SCAN-D4 against ωB97M-V": {"on_each_member's_sign": {"agree": 2, "disagree": 0}, "on_each_pair's_order": {"agree": 1, "disagree": 0}, "mean_difference": -4.45, "mean_absolute_difference_as_percent_of_the_mean_size": 18.5, "mean_absolute_difference_in_changes_between_members_as_percent_of_their_mean_size": 1.0}, "LC-ωPBE-D3(BJ) against ωB97M-V": {"on_each_member's_sign": {"agree": 2, "disagree": 0}, "on_each_pair's_order": {"agree": 1, "disagree": 0}, "mean_difference": 6.55, "mean_absolute_difference_as_percent_of_the_mean_size": 27.3, "mean_absolute_difference_in_changes_between_members_as_percent_of_their_mean_size": 4.8}, "ωB97M-V in C-PCM against ωB97M-V": {"on_each_member's_sign": {"agree": 2, "disagree": 0}, "on_each_pair's_order": {"agree": 1, "disagree": 0}, "mean_difference": -1.65, "mean_absolute_difference_as_percent_of_the_mean_size": 6.9, "mean_absolute_difference_in_changes_between_members_as_percent_of_their_mean_size": 0.2}}}]}